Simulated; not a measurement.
{"formula": "YZrRh", "space_group": "Pnma", "property": "Bader charges", "method": {"name": "r²SCAN, with Bader's analysis of the density", "program": "our DFT code", "known_error": "In our tests on over 100 crystals, our DFT code's and VASP's mean charges of an element differed by 0.01 e in the median, and by about 0.3 e at most, in perchlorates, where our DFT code's match a calculation with all the electrons."}, "notes": ["A Bader charge is not an oxidation state: in a salt it's usually smaller, and in an alloy it also counts how the atoms share the space.", "Our own script averages the atoms' charges, and gives any maximum of the density on a bond between two like atoms of a non-metal or metalloid to those atoms.", "Electrons between the atoms, as in an electride, count as an atom's unless the density has a maximum there."], "values": {"mean_charges_e": {"Y": 1.5, "Zr": 1.16, "Rh": -2.66}, "mean_basin_volumes_Å3": {"Y": 17.0, "Zr": 17.4, "Rh": 32.7}}, "structure": {"cell": {"a": 7.015, "b": 4.646, "c": 8.241}, "sites": [["Y", "4c", 0.0155, 0.25, 0.1772], ["Zr", "4c", 0.1406, 0.25, 0.5799], ["Rh", "4c", 0.2729, 0.25, 0.9157]], "relaxed_in": "r²SCAN", "starting_structure": "a guess, made by putting other elements into another crystal's structure, and relaxing or resizing it with learned potentials"}, "ground_state": {"method": "r²SCAN", "program": "our DFT code", "energy_above_hull_meV_per_atom": 0, "magnetic_order": "none"}, "run_times": {"this_property": ["Our DFT code, r²SCAN single point with Bader charges (12 atoms, 320 k-points): 41 s on 4 vCPUs (AMD EPYC)."]}}